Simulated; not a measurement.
{"material": "P6₃/mmc Hf(0001) on Ia-3 Dy₂O₃(110)", "family": "metals on semiconductors and insulators", "design": {"substrate": "Dy2O3", "film": "Hf", "fit": 1}, "method": "One abrupt interface between two stoichiometric slabs in vacuum, at 0 K, with the film strained to the substrate. Indices are on the axes of each space group's standard setting. Each crystal was relaxed beforehand in r²SCAN+rVV10 in VASP. The learned potential PET-MAD ranked its faces and endings, and with D3 chose the arrangement, and but for magnetic metals and some other magnets set the film's thinning and inner displacements and each slab's far face, which DFT holds as they are. r²SCAN+rVV10 in our DFT code (PAW, 480 eV, dipole correction) relaxed up to 6 Å on each side of the interface, and the same atoms of each slab alone, for up to three pairs of endings. The values are those of the pair with the highest work of separation less the cost of its two cuts, which is the potential's less what the bare slabs gain in DFT. Band edges are those of the unstrained bulk crystals in HSE06, plus any spin–orbit shift from r²SCAN in VASP, lined up by the atoms' potentials in each slab's middle, and followed to the interface along any field there.", "check_against_measurements": {"summary": "The barriers were compared with published measurements on 249 pairs, whatever face was measured and with a pair's two barriers related by its measured gap, and were 0.45 eV off for electrons and 0.53 for holes (root mean square), with the largest misses on wide gaps. Their differences between two substrates under one metal beat predicting none, though for electrons only narrowly without the gaps of over 5 eV, but those between two metals on one substrate didn't: they were 0.44 eV off against 0.38, though 70% of those measured at 0.2 eV or more had the right sign. The works were compared with those of 62 pairs, mostly from liquid drops on ceramics or glass and then raised by 28% (the median by which the solid metals' calculated surface energies exceed their liquids' measured surface tensions), and were 0.76 J/m² too high on average, most of all on nitrides, SiC and diamond, and their differences were worse than predicting none (1.04 against 0.54 J/m²). The dipole is unchecked. Where two metals' barriers were calculated to differ by 0.65 eV or more, the measured difference was typically a third of that, so a ranking of metals is the calculation's, and may not hold in real contacts. The 25 electron barriers that were calculated at 0.6 eV or less, with 1.5 eV or more for holes, were 0.5 eV too low on average. About a fifth of the library was added after this comparison: most of its magnets, ordered alloys and semimetals, every crystal of over 24 atoms, and those with Pr, Nd or a noble gas. Eleven electron barriers with those metals, seven of them Cr's, were then 0.77 eV off, or 0.43 without Cr on BN, which was 2.2 eV too low. Three more were stopped unfinished.", "properties": {"electron barrier": {"bar": "missed, with an error in a change of substrate of 0.63 eV, against a bar of 0.40 and 1.31 for predicting no change", "least_change_taken_as_resolved": "0.65 eV"}, "hole barrier": {"bar": "missed, with an error in a change of substrate of 0.80 eV, against a bar of 0.40 and 1.71 for predicting no change", "least_change_taken_as_resolved": "0.8 eV"}}, "failed": {"a barrier's change between two metals on one substrate": "an error of 0.44 eV, against a bar of 0.40 and 0.38 for predicting no change", "work of separation": "an error in a change of 1.04 J/m², against a bar of 0.45 and 0.54 for predicting no change"}}, "known_limit": "Against measurements of liquid metals on crystals with a gap, this method's works of separation did worse than predicting no change. They are those of ideal, clean faces, and can be many times the measured ones, above all on diamond, SiC and nitrides. Where our DFT code holds a lanthanide's 4f shell in the core, it uses pslibrary's PAW files with an added f projector. That projector was set by agreement with VASP, so a repeat in VASP isn't wholly independent.", "warnings": ["The 4f electrons of Dy are held in the core, as for a trivalent atom, by pslibrary's PAW files with an added f projector that was set by agreement with VASP.", "Only those faces of Dy₂O₃ that have small cells were tried, so it may have one of lower energy.", "Nothing tests how far the two crystals would react in time, or whether this interface could be grown. Other faces, endings or oxygen contents can give very different values."], "caution": "Some of these results are doubtful; see the notes after them.", "substrate": {"formula": "Dy2O3", "space_group": "Ia-3", "lattice_lengths_A": [10.57, 10.57, 10.57], "face": "(110)", "cells_in_the_ending": 1, "outer_planes_before_relaxing": "Dy₃O₃, DyO₃ at 0.4 Å, DyO₃ at 1.9 Å, Dy₃O₂ at 2.2 Å", "on_the_relaxed_bare_face": "each element's outermost atom lies at a depth of 0.0 Å for O and 0.0 Å for Dy", "hse06_gap_eV": 5.49, "r2scan_rvv10_gap_without_spin_orbit_coupling_eV": 4.43, "spin_orbit_coupling_included": true, "bare_ionisation_energy_eV": 5.86, "bare_electron_affinity_eV": 0.37}, "film": {"formula": "Hf", "space_group": "P6_3/mmc", "lattice_lengths_A": [3.183, 3.183, 5.022], "face": "(0001)", "cells_in_the_ending": 1, "outer_planes_before_relaxing": "Hf, Hf at 2.5 Å", "note": "The lattice lengths are the unstrained crystal's, and the bare levels the strained film's.", "bare_work_function_eV": 4.59}, "fit": "18 cells of Hf(0001) on 2 of Dy₂O₃(110), with [11-20] along [1-1-1], in 158.0 Å² and 290 atoms; the film is strained by +4.4% and −4.1% in the plane and −0.6% along its normal", "values": {"electron_barrier_eV": 1.11, "hole_barrier_eV": 4.38, "work_of_separation_J_per_m2": 1.82, "shortest_distance_across_A": 2.03, "interface_dipole_eV": 3.1}, "standard_errors": {"electron_barrier_eV": 0.19, "hole_barrier_eV": 0.19, "interface_dipole_eV": 0.09}, "definitions": {"electron_barrier_eV": "The substrate's conduction edge less the Fermi level.", "hole_barrier_eV": "The Fermi level less the substrate's valence edge.", "work_of_separation_J_per_m2": "The energy to part the interface into two relaxed slabs, with the film still strained.", "shortest_distance_across_A": "The shortest distance between an atom of the substrate and one of the film.", "interface_dipole_eV": "How far joining raises the film's levels against the substrate's, from where a common vacuum level puts them.", "standard_errors": "Rough allowances for tied endings, a field in a slab, charge in r²SCAN's bands or a semimetal's gap on the k-mesh. They aren't statistical, and leave out the method's own error."}, "search": ["the learned potential PET-MAD, with D3's dispersion, relaxed 32 placings of 2 pairs of endings, and has a work of separation of 1.95 J/m² for this one", "Dy₂O₃ ends, before relaxing and in one cell of its face, in Dy₃O₃, DyO₃ at 0.4 Å, DyO₃ at 1.9 Å, Dy₃O₂ at 2.2 Å", "Hf ends, before relaxing and in one cell of its face, in Hf, Hf at 2.5 Å", "the potential has no spin, and was given Y in place of Dy"], "other_endings": ["in the same DFT with Dy₂O₃ ending in DyO₃, Dy₃O₂ at 0.4 Å, O at 0.6 Å, Dy₃O₃ at 2.1 Å, which ranks 0.00 J/m² behind: electron barrier 0.73 eV, hole barrier 4.76 eV, dipole +3.29 eV and work of separation 1.81 J/m², with a bare ionisation energy of 6.06 eV for Dy₂O₃ and Hf–O nearest across (its joined cell's furthest atom, of O, moved 1.21 Å; less sure, for a field in a slab, a rearranged joined cell and the start of a reaction or of mixing)", "another pair of endings ties with the first, in this ranking or in the potential's alone, so its values could have come first"], "bonding": "shortest distance across 2.03 Å (Hf–O, the film's atom first); contacts within 1.17 times their covalent radii and 0.7 Å of both atoms' shortest: Hf–O 7.0 per nm² at 2.03–2.38 Å, Hf–Dy 5.1 per nm² at 2.99–3.84 Å", "structure": {"cell_A": [[9.154, 0.0, 0.0], [3.051, 17.26, 0.0], [0.0, 0.0, 43.2]], "symbols": "O Dy O O Dy Dy O O Dy O Dy O O O Dy Dy O O O Dy O Dy O O Dy Dy O O Dy O Dy O O O Dy Dy O O O Dy O Dy O O Dy Dy O O Dy O Dy O O O Dy Dy O O O Dy O Dy O O Dy Dy O O Dy O Dy O O O Dy Dy O O O Dy O Dy O O Dy Dy O O Dy O Dy O O O Dy Dy O O O Dy O Dy O O Dy Dy O O Dy O Dy O O O Dy Dy O O O Dy O Dy O O Dy Dy O O Dy O Dy O O O Dy Dy O O O Dy O Dy O O Dy Dy O O Dy O Dy O O O Dy Dy O O O Dy O Dy O O Dy Dy O O Dy O Dy O O O Dy Dy O O O Dy O Dy O O Dy Dy O O Dy O Dy O O O Dy Dy O O O Dy Hf Hf Hf Hf Hf Hf Hf Hf Hf Hf Hf Hf Hf Hf Hf Hf Hf Hf Hf Hf Hf Hf Hf Hf Hf Hf Hf Hf Hf Hf Hf Hf Hf Hf Hf Hf Hf Hf Hf Hf Hf Hf Hf Hf Hf Hf Hf Hf Hf Hf Hf Hf Hf Hf Hf Hf Hf Hf Hf Hf Hf Hf Hf Hf Hf Hf Hf Hf Hf Hf Hf Hf Hf Hf Hf Hf Hf Hf Hf Hf Hf Hf Hf Hf Hf Hf Hf Hf Hf Hf", "substrate_atoms": 200, "positions_from_the_learned_potential_A": [[0.85, 4.25, 6.76], [4.31, 0.21, 6.94], [3.82, 2.33, 6.82], [6.64, 5.92, 6.97], [1.54, 2.22, 7.12], [4.6, 6.52, 7.15], [2.44, 6.97, 7.01], [8.49, 1.95, 7.32], [7.91, 4.16, 7.3], [2.26, 0.02, 7.36], [1.72, 5.34, 8.47], [5.24, 7.82, 8.7], [5.24, 0.81, 8.77], [4.03, 5.22, 8.74], [4.4, 2.99, 8.86], [7.44, 7.25, 8.78], [6.59, 3.38, 9.0], [2.08, 3.1, 9.04], [8.69, 5.39, 9.0], [7.47, 1.25, 9.11], [8.42, 8.53, 10.42], [4.37, 6.62, 10.54], [2.05, 6.43, 10.49], [8.69, 2.31, 10.68], [7.64, 4.32, 10.76], [7.62, 17.26, 10.77], [6.58, 6.33, 10.82], [4.05, 2.21, 10.98], [1.73, 2.02, 10.98], [6.84, 0.07, 11.08], [7.82, 7.41, 12.38], [6.58, 3.23, 12.46], [4.05, 5.57, 12.47], [8.68, 5.25, 12.55], [1.72, 5.67, 12.62], [7.82, 1.36, 12.62], [2.05, 3.46, 12.7], [10.01, 7.83, 12.78], [0.85, 0.8, 12.79], [4.38, 3.38, 12.86], [3.9, 8.62, 14.17], [7.43, 4.45, 14.25], [6.83, 6.71, 14.26], [3.78, 1.84, 14.4], [4.58, 6.47, 14.49], [1.53, 2.16, 14.49], [8.43, 2.48, 14.58], [2.32, 6.24, 14.72], [1.72, 8.49, 14.73], [5.25, 4.32, 14.81], [7.82, 0.94, 16.12], [2.2, 3.51, 16.19], [8.3, 5.11, 16.2], [1.0, 0.86, 16.28], [7.43, 7.27, 16.36], [4.38, 2.96, 16.36], [9.63, 7.7, 16.44], [5.11, 7.37, 16.51], [5.63, 1.09, 16.52], [1.33, 5.53, 16.6], [5.38, 4.23, 17.91], [1.33, 2.3, 17.99], [8.16, 2.11, 18.0], [2.58, 6.61, 18.14], [4.58, 0.0, 18.23], [7.63, 4.32, 18.23], [3.53, 2.02, 18.32], [7.1, 6.52, 18.46], [4.77, 6.33, 18.47], [9.88, 4.4, 18.55], [4.77, 3.11, 19.86], [9.65, 7.53, 19.95], [0.99, 1.23, 19.94], [5.62, 0.92, 20.05], [7.8, 1.35, 20.03], [1.7, 5.66, 20.1], [5.1, 7.75, 20.21], [6.95, 3.51, 20.31], [3.88, 5.1, 20.29], [7.44, 7.66, 20.29], [0.79, 4.36, 21.75], [4.36, 0.09, 21.72], [3.78, 2.34, 21.8], [6.84, 6.11, 21.89], [1.5, 2.19, 21.9], [4.56, 6.44, 22.01], [2.33, 6.76, 22.14], [8.44, 1.94, 22.1], [7.77, 4.13, 22.33], [2.19, 0.04, 22.31], [1.71, 5.28, 23.69], [5.3, 7.94, 23.47], [5.12, 0.52, 23.86], [4.17, 5.02, 23.87], [4.19, 2.7, 23.98], [7.39, 7.39, 23.65], [6.52, 3.04, 24.06], [1.79, 2.99, 24.01], [8.59, 5.48, 24.05], [7.29, 0.97, 23.62], [6.96, 12.88, 6.76], [10.41, 8.84, 6.94], [9.93, 10.96, 6.82], [3.59, 14.55, 6.97], [7.64, 10.85, 7.12], [10.71, 15.15, 7.15], [8.55, 15.6, 7.01], [5.44, 10.58, 7.32], [4.86, 12.79, 7.3], [8.37, 8.65, 7.36], [7.82, 13.97, 8.47], [11.35, 16.45, 8.7], [2.19, 9.44, 8.77], [10.14, 13.85, 8.74], [10.5, 11.62, 8.86], [4.39, 15.88, 8.78], [3.54, 12.01, 9.0], [8.18, 11.73, 9.04], [5.64, 14.02, 9.0], [4.41, 9.89, 9.11], [5.37, 17.16, 10.42], [10.47, 15.25, 10.54], [8.15, 15.06, 10.49], [5.64, 10.94, 10.68], [4.59, 12.95, 10.76], [10.67, 8.63, 10.77], [3.53, 14.96, 10.82], [10.15, 10.84, 10.98], [7.83, 10.65, 10.98], [3.79, 8.7, 11.08], [4.77, 16.04, 12.38], [3.53, 11.86, 12.46], [10.15, 14.2, 12.47], [5.63, 13.88, 12.55], [7.82, 14.3, 12.62], [4.77, 9.99, 12.62], [8.16, 12.09, 12.7], [6.95, 16.46, 12.78], [6.95, 9.44, 12.79], [10.48, 12.01, 12.86], [10.01, 17.25, 14.17], [4.38, 13.08, 14.25], [3.78, 15.34, 14.26], [9.88, 10.47, 14.4], [10.68, 15.1, 14.49], [7.63, 10.79, 14.49], [5.38, 11.11, 14.58], [8.43, 14.87, 14.72], [7.82, 17.12, 14.73], [11.35, 12.95, 14.81], [4.77, 9.57, 16.12], [8.3, 12.14, 16.19], [5.25, 13.74, 16.2], [7.1, 9.49, 16.28], [4.38, 15.9, 16.36], [10.48, 11.59, 16.36], [6.58, 16.33, 16.44], [11.21, 16.0, 16.51], [2.58, 9.72, 16.52], [7.43, 14.16, 16.6], [2.32, 12.86, 17.91], [7.43, 10.93, 17.99], [5.11, 10.74, 18.0], [8.68, 15.24, 18.14], [10.68, 8.63, 18.23], [4.58, 12.95, 18.23], [9.63, 10.65, 18.32], [4.05, 15.15, 18.46], [10.88, 14.96, 18.47], [6.83, 13.03, 18.55], [10.87, 11.72, 19.82], [6.59, 16.14, 19.99], [7.08, 9.86, 19.94], [2.58, 9.58, 20.01], [4.77, 9.96, 20.06], [7.87, 14.3, 20.07], [11.21, 16.38, 20.32], [3.9, 12.18, 20.25], [10.07, 13.76, 20.35], [4.37, 16.32, 20.33], [6.97, 13.0, 21.69], [10.53, 8.76, 21.71], [9.81, 11.04, 21.66], [3.84, 14.86, 22.02], [7.63, 10.78, 21.9], [10.74, 15.01, 22.08], [8.52, 15.43, 22.08], [5.39, 10.67, 22.14], [4.8, 12.86, 22.1], [8.34, 8.67, 22.24], [7.83, 13.88, 23.56], [11.51, 16.44, 24.09], [2.4, 9.63, 23.41], [10.01, 13.81, 24.01], [10.51, 11.53, 23.73], [4.53, 16.02, 23.89], [3.49, 12.28, 23.74], [8.16, 11.61, 23.98], [5.61, 14.03, 24.43], [4.43, 9.88, 23.91], [6.72, 2.62, 36.44], [8.25, 3.67, 34.04], [6.72, 2.56, 31.49], [8.35, 3.69, 28.86], [6.81, 2.74, 26.17], [8.25, 5.5, 36.44], [9.78, 6.54, 34.04], [8.25, 5.44, 31.49], [9.67, 6.61, 29.03], [8.37, 5.48, 26.11], [9.78, 8.37, 36.44], [2.15, 9.42, 34.04], [9.78, 8.31, 31.49], [2.14, 9.25, 29.05], [9.65, 8.31, 26.52], [3.67, 2.62, 36.44], [5.2, 3.67, 34.04], [3.67, 2.56, 31.49], [5.34, 3.73, 29.01], [3.83, 2.58, 26.98], [5.2, 5.5, 36.44], [6.73, 6.54, 34.04], [5.2, 5.44, 31.49], [6.74, 6.44, 28.98], [4.87, 5.4, 25.79], [6.72, 8.37, 36.44], [8.25, 9.42, 34.04], [6.72, 8.31, 31.49], [8.25, 9.59, 28.89], [6.66, 8.3, 26.68], [8.25, 11.25, 36.44], [9.78, 12.3, 34.04], [8.25, 11.19, 31.49], [9.67, 12.43, 28.99], [8.07, 11.19, 25.96], [9.78, 14.13, 36.44], [11.3, 15.17, 34.04], [9.78, 14.07, 31.49], [11.31, 15.22, 28.83], [9.85, 13.93, 26.13], [11.3, 17.0, 36.44], [0.62, 0.79, 34.04], [11.3, 16.94, 31.49], [0.58, 0.83, 28.93], [11.48, 17.06, 26.23], [0.62, 2.62, 36.44], [2.15, 3.67, 34.04], [0.62, 2.56, 31.49], [2.13, 3.53, 29.12], [0.98, 2.55, 25.85], [2.15, 5.5, 36.44], [3.67, 6.54, 34.04], [2.15, 5.44, 31.49], [3.74, 6.42, 29.04], [2.08, 5.43, 26.91], [3.67, 8.37, 36.44], [5.2, 9.42, 34.04], [3.67, 8.31, 31.49], [5.16, 9.22, 29.16], [3.62, 8.16, 26.7], [5.2, 11.25, 36.44], [6.73, 12.3, 34.04], [5.2, 11.19, 31.49], [6.74, 12.41, 28.89], [5.1, 10.84, 26.91], [6.72, 14.13, 36.44], [8.25, 15.17, 34.04], [6.72, 14.07, 31.49], [8.28, 15.26, 28.83], [6.66, 14.36, 26.41], [8.25, 17.0, 36.44], [6.73, 0.79, 34.04], [8.25, 16.94, 31.49], [6.7, 0.87, 28.81], [8.17, 17.15, 25.87], [2.15, 11.25, 36.44], [3.67, 12.3, 34.04], [2.15, 11.19, 31.49], [3.61, 12.43, 28.91], [1.97, 11.06, 26.85], [3.67, 14.13, 36.44], [5.2, 15.17, 34.04], [3.67, 14.07, 31.49], [5.17, 15.13, 28.98], [3.92, 13.06, 25.56], [5.2, 17.0, 36.44], [3.67, 0.79, 34.04], [5.2, 16.94, 31.49], [3.73, 0.68, 29.15], [5.34, 17.19, 26.8]], "relaxed_positions_A": [[0.85, 4.25, 6.76], [4.31, 0.21, 6.94], [3.82, 2.33, 6.82], [6.64, 5.92, 6.97], [1.54, 2.22, 7.12], [4.6, 6.52, 7.15], [2.44, 6.97, 7.01], [8.49, 1.95, 7.32], [7.91, 4.16, 7.3], [2.26, 0.02, 7.36], [1.72, 5.34, 8.47], [5.24, 7.82, 8.7], [5.24, 0.81, 8.77], [4.03, 5.22, 8.74], [4.4, 2.99, 8.86], [7.44, 7.25, 8.78], [6.59, 3.38, 9.0], [2.08, 3.1, 9.04], [8.69, 5.39, 9.0], [7.47, 1.25, 9.11], [8.42, 8.53, 10.42], [4.37, 6.62, 10.54], [2.05, 6.43, 10.49], [8.69, 2.31, 10.68], [7.64, 4.32, 10.76], [7.62, 17.26, 10.77], [6.58, 6.33, 10.82], [4.05, 2.21, 10.98], [1.73, 2.02, 10.98], [6.84, 0.07, 11.08], [7.82, 7.41, 12.38], [6.58, 3.23, 12.46], [4.05, 5.57, 12.47], [8.68, 5.25, 12.55], [1.72, 5.67, 12.62], [7.82, 1.36, 12.62], [2.05, 3.46, 12.7], [10.01, 7.83, 12.78], [0.85, 0.8, 12.79], [4.38, 3.38, 12.86], [3.9, 8.62, 14.17], [7.43, 4.45, 14.25], [6.83, 6.71, 14.26], [3.78, 1.84, 14.4], [4.58, 6.47, 14.49], [1.53, 2.16, 14.49], [8.43, 2.48, 14.58], [2.32, 6.24, 14.72], [1.72, 8.49, 14.73], [5.25, 4.32, 14.81], [7.82, 0.94, 16.12], [2.2, 3.51, 16.19], [8.3, 5.11, 16.2], [1.0, 0.86, 16.28], [7.43, 7.27, 16.36], [4.38, 2.96, 16.36], [9.63, 7.7, 16.44], [5.11, 7.37, 16.51], [5.63, 1.09, 16.52], [1.33, 5.53, 16.6], [5.38, 4.23, 17.91], [1.33, 2.3, 17.99], [8.16, 2.11, 18.0], [2.58, 6.61, 18.14], [4.58, 0.0, 18.23], [7.63, 4.32, 18.23], [3.53, 2.02, 18.32], [7.1, 6.52, 18.46], [4.77, 6.33, 18.47], [9.88, 4.4, 18.55], [4.78, 3.11, 19.88], [9.62, 7.53, 19.9], [0.99, 1.24, 19.91], [5.62, 0.92, 20.02], [7.81, 1.35, 20.05], [1.7, 5.67, 20.11], [5.1, 7.75, 20.14], [6.96, 3.52, 20.29], [3.87, 5.09, 20.25], [7.42, 7.67, 20.31], [0.81, 4.36, 21.73], [4.38, 0.1, 21.73], [3.8, 2.36, 21.78], [6.84, 6.11, 21.87], [1.52, 2.2, 21.9], [4.55, 6.43, 21.99], [2.33, 6.75, 22.07], [8.45, 1.96, 22.08], [7.79, 4.16, 22.35], [2.21, 0.06, 22.26], [1.73, 5.29, 23.67], [5.32, 8.06, 23.17], [5.15, 0.56, 23.87], [4.2, 5.07, 23.87], [4.2, 2.74, 23.98], [7.32, 7.43, 23.66], [6.56, 3.07, 24.03], [1.82, 3.01, 23.97], [8.63, 5.55, 24.03], [7.34, 0.97, 23.62], [6.96, 12.88, 6.76], [10.41, 8.84, 6.94], [9.93, 10.96, 6.82], [3.59, 14.55, 6.97], [7.64, 10.85, 7.12], [10.71, 15.15, 7.15], [8.55, 15.6, 7.01], [5.44, 10.58, 7.32], [4.86, 12.79, 7.3], [8.37, 8.65, 7.36], [7.82, 13.97, 8.47], [11.35, 16.45, 8.7], [2.19, 9.44, 8.77], [10.14, 13.85, 8.74], [10.5, 11.62, 8.86], [4.39, 15.88, 8.78], [3.54, 12.01, 9.0], [8.18, 11.73, 9.04], [5.64, 14.02, 9.0], [4.41, 9.89, 9.11], [5.37, 17.16, 10.42], [10.47, 15.25, 10.54], [8.15, 15.06, 10.49], [5.64, 10.94, 10.68], [4.59, 12.95, 10.76], [10.67, 8.63, 10.77], [3.53, 14.96, 10.82], [10.15, 10.84, 10.98], [7.83, 10.65, 10.98], [3.79, 8.7, 11.08], [4.77, 16.04, 12.38], [3.53, 11.86, 12.46], [10.15, 14.2, 12.47], [5.63, 13.88, 12.55], [7.82, 14.3, 12.62], [4.77, 9.99, 12.62], [8.16, 12.09, 12.7], [6.95, 16.46, 12.78], [6.95, 9.44, 12.79], [10.48, 12.01, 12.86], [10.01, 17.25, 14.17], [4.38, 13.08, 14.25], [3.78, 15.34, 14.26], [9.88, 10.47, 14.4], [10.68, 15.1, 14.49], [7.63, 10.79, 14.49], [5.38, 11.11, 14.58], [8.43, 14.87, 14.72], [7.82, 17.12, 14.73], [11.35, 12.95, 14.81], [4.77, 9.57, 16.12], [8.3, 12.14, 16.19], [5.25, 13.74, 16.2], [7.1, 9.49, 16.28], [4.38, 15.9, 16.36], [10.48, 11.59, 16.36], [6.58, 16.33, 16.44], [11.21, 16.0, 16.51], [2.58, 9.72, 16.52], [7.43, 14.16, 16.6], [2.32, 12.86, 17.91], [7.43, 10.93, 17.99], [5.11, 10.74, 18.0], [8.68, 15.24, 18.14], [10.68, 8.63, 18.23], [4.58, 12.95, 18.23], [9.63, 10.65, 18.32], [4.05, 15.15, 18.46], [10.88, 14.96, 18.47], [6.83, 13.03, 18.55], [10.88, 11.72, 19.84], [6.59, 16.16, 19.96], [7.08, 9.86, 19.93], [2.58, 9.57, 19.98], [4.77, 9.97, 20.09], [7.88, 14.31, 20.09], [11.21, 16.38, 20.25], [3.9, 12.19, 20.24], [10.06, 13.77, 20.31], [4.37, 16.33, 20.33], [6.98, 13.0, 21.66], [10.52, 8.75, 21.69], [9.81, 11.04, 21.64], [3.83, 14.88, 21.95], [7.62, 10.78, 21.94], [10.73, 15.03, 22.11], [8.5, 15.43, 22.03], [5.39, 10.72, 22.1], [4.8, 12.88, 22.12], [8.34, 8.66, 22.23], [7.81, 13.89, 23.53], [11.5, 16.4, 23.96], [2.41, 9.6, 23.35], [9.99, 13.83, 23.93], [10.52, 11.5, 23.72], [4.53, 16.03, 23.84], [3.49, 12.25, 23.73], [8.19, 11.65, 23.95], [5.57, 14.03, 24.3], [4.42, 9.87, 23.87], [6.75, 2.61, 36.37], [8.28, 3.65, 33.96], [6.75, 2.55, 31.41], [8.39, 3.67, 28.82], [6.81, 2.86, 26.12], [8.28, 5.49, 36.37], [9.8, 6.53, 33.96], [8.27, 5.42, 31.41], [9.68, 6.64, 28.94], [8.46, 5.54, 26.09], [9.8, 8.36, 36.37], [2.17, 9.41, 33.96], [9.8, 8.3, 31.41], [2.14, 9.26, 28.99], [9.69, 8.47, 26.49], [3.7, 2.61, 36.37], [5.22, 3.65, 33.96], [3.7, 2.55, 31.41], [5.36, 3.72, 28.96], [3.88, 2.54, 26.94], [5.22, 5.49, 36.37], [6.75, 6.53, 33.96], [5.22, 5.42, 31.41], [6.76, 6.37, 28.93], [4.88, 5.41, 25.82], [6.75, 8.36, 36.37], [8.28, 9.41, 33.96], [6.75, 8.3, 31.41], [8.27, 9.64, 28.86], [6.71, 8.33, 26.74], [8.28, 11.24, 36.37], [9.8, 12.28, 33.96], [8.27, 11.18, 31.41], [9.68, 12.47, 28.89], [8.12, 11.33, 25.97], [9.8, 14.12, 36.37], [11.33, 15.16, 33.96], [9.8, 14.05, 31.41], [11.32, 15.14, 28.77], [9.89, 13.97, 26.05], [11.33, 16.99, 36.37], [0.65, 0.78, 33.96], [11.33, 16.93, 31.41], [0.6, 0.83, 28.86], [11.54, 17.06, 26.24], [0.65, 2.61, 36.37], [2.17, 3.65, 33.96], [0.65, 2.55, 31.41], [2.16, 3.49, 29.04], [1.03, 2.6, 25.82], [2.17, 5.49, 36.37], [3.7, 6.53, 33.96], [2.17, 5.42, 31.41], [3.78, 6.42, 28.98], [2.13, 5.38, 26.87], [3.7, 8.36, 36.37], [5.22, 9.41, 33.96], [3.7, 8.3, 31.41], [5.14, 9.26, 29.1], [3.67, 8.16, 26.68], [5.22, 11.24, 36.37], [6.75, 12.28, 33.96], [5.22, 11.18, 31.41], [6.75, 12.4, 28.86], [5.18, 10.88, 26.84], [6.75, 14.12, 36.37], [8.28, 15.16, 33.96], [6.75, 14.05, 31.41], [8.33, 15.25, 28.76], [6.67, 14.32, 26.37], [8.28, 16.99, 36.37], [6.75, 0.78, 33.96], [8.27, 16.93, 31.41], [6.71, 0.88, 28.72], [8.15, 17.17, 25.85], [2.17, 11.24, 36.37], [3.7, 12.28, 33.96], [2.17, 11.18, 31.41], [3.65, 12.37, 28.89], [2.01, 11.12, 26.81], [3.7, 14.12, 36.37], [5.22, 15.16, 33.96], [3.7, 14.05, 31.41], [5.17, 15.11, 28.91], [3.94, 13.11, 25.51], [5.22, 16.99, 36.37], [3.7, 0.78, 33.96], [5.22, 16.93, 31.41], [3.75, 0.61, 29.08], [5.35, 17.19, 26.71]], "largest_force_eV_per_A": 0.051}, "notes_on_the_results": {"warnings": ["The joined cell has rearranged, moving an atom of Hf in Hf by 1.3 Å, and another search could end elsewhere."]}, "run_times": ["structure search with the learned potential PET-MAD and D3 (290 atoms): 574 s on 16 vCPUs (AMD EPYC).", "r²SCAN+rVV10 potentials and edges of a bulk crystal in our DFT code (40 atoms): 9 s on 16 vCPUs (AMD EPYC).", "HSE06 band edges of a bulk crystal in our DFT code (40 atoms): 116 s on 60 vCPUs (AMD EPYC).", "r²SCAN+rVV10 relaxation of a slab in our DFT code, 7 runs (90 to 290 atoms): 292 to 4,368 s each on 16 vCPUs (AMD EPYC, Intel Xeon).", "r²SCAN+rVV10 single point of a slab in our DFT code, 2 runs (290 atoms): 672 to 949 s each on 60 vCPUs (AMD EPYC).", "r²SCAN+rVV10 single point of a slab in our DFT code, 3 runs (90 to 200 atoms): 227 to 315 s each on 16 vCPUs (AMD EPYC, Intel Xeon)."]}